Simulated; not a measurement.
{"formula": "SnP7", "space_group": "P2_1/c", "property": "elastic stiffness", "method": {"name": "r²SCAN, from the stresses under strains of about 1% with the atoms relaxed, at 0 K", "program": "dft", "known_error": "In our tests of r²SCAN on semiconductors and insulators without moments, the bulk modulus was typically 6% from the measured one (167 crystals), and the shear modulus 4%, mostly too high (57)."}, "notes": ["The constants are the independent ones, in Voigt's notation, with x along a and y in the plane of a and b.", "The first three moduli are a polycrystal's, as Hill's means of Reuss's and Voigt's bounds, and they give the sound speeds and the Debye temperature. The hydrostatic bulk modulus is a single crystal's, in the limit of zero pressure. The minimum conductivity is Cahill's estimate of what vibrations alone would carry in the same solid fully disordered, at high temperature, and isn't the crystal's.", "An elastically stable crystal can still have unstable vibrations.", "The values leave out spin–orbit coupling."], "values": {"bulk_modulus_GPa": 31.9, "shear_modulus_GPa": 22.8, "young_modulus_GPa": 55.3, "poisson_ratio": 0.21, "elastically_stable": true, "elastic_constants_GPa": {"C11": 154, "C12": 6.9, "C13": 8.0, "C22": 50.1, "C23": 13.5, "C33": 53.7, "C44": 17.9, "C55": 18.8, "C66": 15.7, "C15": -0.7, "C25": 1.4, "C35": -0.1, "C46": 3.5}, "density_g_per_cm3": 3.14, "hydrostatic_bulk_modulus_GPa": 28.9, "bulk_modulus_bounds_GPa": [28.9, 34.9], "shear_modulus_bounds_GPa": [19.9, 25.7], "universal_anisotropy_index": 1.7, "bulk_over_shear_modulus": 1.4, "young_moduli_along_x_y_z_GPa": [152, 46.4, 49.8], "linear_compressibilities_along_x_y_z_per_TPa": [5.08, 15.5, 14.0], "longitudinal_sound_speed_km_per_s": 4.46, "transverse_sound_speed_km_per_s": 2.7, "mean_sound_speed_km_per_s": 2.98, "debye_temperature_K": 316, "minimum_lattice_thermal_conductivity_W_per_m_K": 0.69}, "structure": {"cell": {"a": 9.748, "b": 6.763, "c": 12.734, "beta": 122.23}, "sites": [["Sn", "4e", 0.1815, 0.031, 0.4214], ["P", "4e", 0.0414, 0.0901, 0.8202], ["P", "4e", 0.0532, 0.0876, 0.0866], ["P", "4e", 0.2673, 0.5813, 0.4038], ["P", "4e", 0.2932, 0.5581, 0.6882], ["P", "4e", 0.3619, 0.0701, 0.801], ["P", "4e", 0.3988, 0.0803, 0.0878], ["P", "4e", 0.4052, 0.1147, 0.3617]], "relaxed_in": "r²SCAN", "starting_structure": "a guess, made by putting other elements into another crystal's structure, and relaxing or resizing it with learned potentials"}, "ground_state": {"method": "r²SCAN", "program": "dft", "energy_above_hull_meV_per_atom": 27, "magnetic_order": "none"}, "notes_on_the_results": {"notes": ["The remaining notes are on the crystal's structure and ground state.", "At its size, the gap in r²SCAN is typically 20 to 40% too narrow, by our tests, and can be under half the real one."]}, "run_times": {"this_property": ["r²SCAN relaxation in a fixed cell for the elastic constants, 9 runs (32 atoms, 80 k-points): from 35 s (3 steps) to 2.2 min (6 steps) on 16 vCPUs (AMD EPYC), summing to 12 min.", "r²SCAN single point for the elastic constants (32 atoms, 80 k-points): 15 s on 16 vCPUs (AMD EPYC).", "Together these used 3.1 vCPU-hours."]}}